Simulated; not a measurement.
{"film": "amorphous In–Ga oxide (In:Ga = 3:1)", "defect": "an added N₂ molecule", "series": "N₂ molecules in amorphous In–Ga oxide (In:Ga = 3:1), from site to site", "method": "Plane-wave PAW DFT in our DFT code, at the one k-point (¼, ¼, ¼) and at the film's own fixed lattice. r²SCAN found the structures, with the middle of a smooth cutoff at 330 eV in the searches and then at 540 eV. HSE06, DD-PBE0 and HISS are single points at those structures, at 510 eV. DD-PBE0 has 1/ε∞ = 0.255 of exact exchange, by the film's calculated ε∞, and HISS is a double range-separated hybrid. An even number of electrons was relaxed without spin, and then tested for a lower magnetic state in r²SCAN, but not in the hybrids. \"HSE06, relaxed\" is no single point, but has each structure converged again in HSE06. At each charge DFT relaxed starting structures about the site. Where a first round of those gave a form of the wanted sort, with an even number of electrons, a learned potential proposed more. The lowest form of that sort was taken, which needn't be the lowest in the cell. Where hops were searched, it then settled, step by step, into any lower minimum that it reaches with its charge kept, either over less than 0.2 eV or, if that minimum is no hop away, by a way no higher than its lowest hop. The film wasn't annealed about it. Only whole, neutral N₂ was searched. The first starts lay within about 3.5 Å of the chosen O, and were followed wherever they relaxed to. No dispersion correction was added, which would lower a molecule's energy in the film. Its turning and rattling are treated as harmonic vibrations, which is crude in a wide void. A formation energy counts from the free molecule at rest. The edges are from a 2×2×2 mesh through Γ. Electrons that spread over more than a quarter of the atoms are the band's, and give no value. Atoms' charges and spins, lengths and harmonic wavenumbers are r²SCAN's, the last with all but the defect's own atoms held. A free energy adds the ideal gases, those atoms' modes and an O₂'s spin states, less the chosen O's three modes for each O of the film that those atoms include or replace, and no other change in the film's vibrations or edges. To see whether the glass itself had relaxed, each of r²SCAN's forms was undone and relaxed, which can miss a gain. A form one hop away wasn't, and may include one. It's the end of a hop that was recorded, and others may end lower. In, Ga and Zn count as bonded to O, F or N within 2.65, 2.35 and 2.5 Å, and to Cl within 0.35 more. Two anions are bonded within 2.1 Å, or 2.3 with Cl. A metal's count of O leaves out an added O₂. Its bond to O is broken or made if it passes that length by 0.15 Å on both sides. Coordinates are in Å from the middle of the defect's anions, or from the O that has most of a lone hole, as are a form's distances to the chosen site and to other forms. The film's change leaves out any atom that is added or taken out, with its bonds.", "film's_making": "The film is modelled by 8 cubic, periodic and stoichiometric cells of 180 atoms, with no surface and no hydrogen of their own. A learned potential cooled each from a melt, at 10 K/ps from 1,900 to 700 K, at no pressure. r²SCAN relaxed the cells to zero pressure, though a cube keeps a shear stress of about 1 GPa, and aged them: it put a vacancy (neutral, and +2) or a proton at each O, or a hydride beside each metal atom, relaxed, undid that and relaxed again, and kept any form that was over 0.04 eV lower with no O–O or metal–metal bond. A wider search can still find lower ones. A sputtered or ALD film isn't made so, and its structure may differ.", "known_errors": "At 30 sites of ten such defects in three compositions, r²SCAN's search was repeated with up to twice the starts and other random shakes. Of their 55 forms, 51 kept their energy within 0.05 eV. The other four differed by 0.3 to 0.5 eV (20 to 35% of r²SCAN's mean gap), two each way, so a search can miss a lower form. In cells four times as large, relaxed again in r²SCAN at the lower cutoff and with no new search, 55 formation energies moved by 0.13 eV, and 39 levels by 0.12 (root mean squares; both about 9% of that gap). Those of charged added O, of two holes and of two trapped electrons moved by up to 0.5. At the same structures, 16 r²SCAN levels differed in VASP by 0.04 eV, and 47 formation energies by 0.08 (root mean squares; 3 and 6% of that gap).", "lab_check": "No energy or level of this defect in an amorphous film was compared with a measurement, so those and their trends with composition are unchecked.", "cell": {"atoms": "In54 Ga18 O108", "side_Å": 13.35, "film's_density_g/cm³": 6.51}, "site": "cell 3, site 104, an O that was chosen beside its cell's widest void", "cell's_gap_eV": {"r²SCAN": 1.28, "HSE06": 2.26, "DD-PBE0": 3.0, "HISS": 3.2, "HSE06, relaxed": 2.31}, "charges": [{"charge": "0", "starting_structures": "27", "it_is": "an N₂ molecule", "bonds": ["N–N at 1.094 Å"], "its_anions": [{"atom": "N", "its_metals_(and_how_many_O_each_has)": "none", "Bader_charge_e": -0.06}, {"atom": "N", "its_metals_(and_how_many_O_each_has)": "none", "Bader_charge_e": -0.04}], "from_the_chosen_site_Å": 2.51, "film's_change": {"furthest_move": "O by 0.21 Å"}, "atoms_within_3.5_Å_xyz": "N -0.52 0.17 0.04; N 0.52 -0.17 -0.04; O 0.50 -0.93 -2.47; Ga -0.15 -1.59 2.19; O -1.11 2.14 -1.31; O 0.39 0.17 2.74; O -1.89 -0.97 1.86; O 2.13 1.80 -0.94; O -2.35 -1.28 -1.37; O 0.80 -2.72 1.16; Ga -1.28 -0.92 -2.78; Ga 0.63 2.74 -1.60; In -3.29 0.14 0.25; Ga -1.50 2.95 0.29; O 0.21 3.25 0.82; Ga 3.08 1.22 0.64; O 2.95 -0.31 1.62; In 2.17 0.30 -2.59; O -2.52 1.89 1.39; O 2.92 -1.35 -1.25", "its_own_atoms'_wavenumbers_cm⁻¹": [2383, 356, 255, 200, 182, 138], "formation_energy_eV": {"r²SCAN": 1.21, "HSE06": 1.53, "DD-PBE0": 1.51, "HISS": 1.33, "HSE06, relaxed": 1.53}, "to_add_for_a_free_energy_eV": {"against": "1 bar of N₂", "100 °C": 0.63}}], "note_on_the_runs": "A run of rough relaxations has up to four, with the time of all and the steps of the longest.", "run_times": ["rough r²SCAN relaxations of a search, in our DFT code, 8 runs (180 to 182 atoms): 81 to 1,067 s each on 4 vCPUs (AMD EPYC).", "relaxations with a learned potential, and not DFT (182 atoms): 7 s on one shared H100.", "r²SCAN relaxation and single point, in our DFT code, 2 runs (180 to 182 atoms): 325 to 425 s each on 8 vCPUs (AMD EPYC, AMD EPYC 9755).", "single points in HSE06, DD-PBE0, HISS, with the search for lower states, in our DFT code (182 atoms): 47 s on one H100.", "HSE06 relaxation and single point, in our DFT code (182 atoms): 32 s on one H100.", "r²SCAN force constants by finite differences, in our DFT code, 2 runs (180 to 182 atoms): 598 to 1,066 s each on 8 vCPUs (AMD EPYC 9755).", "the molecule N₂ in each method, with its modes, in our DFT code (2 atoms): 208 s on 8 vCPUs (AMD EPYC 9755).", "rough r²SCAN relaxations of a search, in our DFT code (180 atoms): 38 s on 8 vCPUs (AMD EPYC).", "single points in HSE06, DD-PBE0, HISS, with the search for lower states, in our DFT code (180 atoms): 824 s on 16 vCPUs (AMD EPYC).", "HSE06 relaxation and single point, in our DFT code (180 atoms): 433 s on 16 vCPUs (AMD EPYC).", "single points in r²SCAN, HSE06, DD-PBE0, HISS, with the search for lower states, in our DFT code (180 atoms): 4,662 s on 32 vCPUs (Intel Xeon).", "single points in HSE06, with the search for lower states, in our DFT code (180 atoms): 46 s on one H100."]}